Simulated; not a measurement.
{"series": "Reactions of RuF5 in the gas: exchange at Ru–F", "what_changes": "the other molecule", "about": "These values are gathered from the members' own records, and the series may have further members that aren't given here. A pair of members is compared in the methods that have both. The methods disagree on it if two put it in opposite orders, each by more than any stated margin, and it's otherwise too close to tell if one is within that margin. Signs are counted likewise. A percentage is null where the mean size is within the margin. Agreement between methods doesn't show that they're right.", "quantities": [{"quantity": "the reaction's enthalpy at 298 K, in kJ/mol", "methods_and_checks": ["Single points in def2-TZVPD in PySCF, on ωB97X-D3(BJ) structures (or in a few cases ωB97X-V's) that the learned potential OrbMol-v2 proposed, with harmonic thermal terms. Each is one reaction of free molecules in the gas, which was listed by rule, and the pair may react faster in another way. Against measurements on small molecules, ωB97M-V missed three of our five marks. Its reaction enthalpies are off by 7 kJ/mol on average (8%) in 27 cases with no transition metal, which passed, and by 20 (24%) in 14 with one, which missed. Its 16 rates of abstraction are off threefold on average, which passed. Its 12 other rates are off twentyfold, and their changes between like cases by 106%, which missed. The worst are its only two of transition metals: Ti(NMe2)4 with NH3 is ten million times too slow, for no known reason, and Fe(CO)4 with H2, which changes spin, 20,000 times too fast. Its 20 activation energies are off by 7 kJ/mol (42%), which missed. In that order CCSD(T), which lacks that Ti case, is off by 6%, 16%, elevenfold, eightfold and 21%. Four more cases have no calculated rate. Nearly all the rates are of silanes and germanes, and none is of Mo, W, Ru, Rh or Ir, nor of an exchange between centres, a silylation, an addition to an oxo or a transfer of O."], "members": [{"member": "RuF5 + (CH3)2NNH2 → Ru(CH3N(CH3)NH)F4 + HF (RuF5 as a quartet)", "note": "Its own record has doubts.", "ωB97M-V": -203.2, "PW6B95-D3(BJ)": -208.7, "PBE0-D3(BJ)": -194.8, "r²SCAN-D4": -158.5}, {"member": "RuF5 + (CH3)3CNH2 → Ru((CH3)3CNH)F4 + HF (RuF5 as a quartet)", "note": "Its own record has doubts.", "ωB97M-V": -139.4, "PW6B95-D3(BJ)": -142.8, "PBE0-D3(BJ)": -132.9, "r²SCAN-D4": -103.8}, {"member": "RuF5 + Al(C2H5)3 → Ru(C2H5)F4 + Al(C2H5)2F (RuF5 as a quartet) (Ru(C2H5)F4 as a quartet)", "note": "Its own record has doubts.", "ωB97M-V": -334.3, "PW6B95-D3(BJ)": -331.9, "PBE0-D3(BJ)": -321.5, "r²SCAN-D4": -307.3}, {"member": "RuF5 + Al(CH3)2Cl → RuClF4 + Al(CH3)2F (RuF5 as a quartet) (RuClF4 as a quartet)", "note": "Its own record has doubts.", "ωB97M-V": -82.7, "PW6B95-D3(BJ)": -90.1, "PBE0-D3(BJ)": -83.7, "r²SCAN-D4": -80.4}, {"member": "RuF5 + Al(CH3)3 → Ru(CH3)F4 + Al(CH3)2F (RuF5 as a quartet) (Ru(CH3)F4 as a quartet)", "ωB97M-V": -300.5, "PW6B95-D3(BJ)": -296.7, "PBE0-D3(BJ)": -287.8, "r²SCAN-D4": -272.4}, {"member": "RuF5 + Al(N(CH3)2)3 → Ru(N(CH3)2)F4 + Al(N(CH3)2)2F (RuF5 as a quartet)", "note": "Its own record has doubts.", "ωB97M-V": -256.7, "PW6B95-D3(BJ)": -260.4, "PBE0-D3(BJ)": -247.4, "r²SCAN-D4": -227.1}, {"member": "RuF5 + AlCl3 → RuClF4 + AlCl2F (RuF5 as a quartet) (RuClF4 as a quartet)", "note": "Its own record has doubts.", "ωB97M-V": -83.4, "PW6B95-D3(BJ)": -90.2, "PBE0-D3(BJ)": -84.4, "r²SCAN-D4": -81.7}, {"member": "RuF5 + AlH(CH3)2 → RuHF4 + Al(CH3)2F (RuF5 as a quartet) (RuHF4 as a quartet)", "note": "Its own record has doubts.", "ωB97M-V": -289.7, "PW6B95-D3(BJ)": -282.2, "PBE0-D3(BJ)": -277.0, "r²SCAN-D4": -259.3}, {"member": "RuF5 + AlH3 → RuHF4 + AlH2F (RuF5 as a quartet) (RuHF4 as a quartet)", "note": "Its own record has doubts.", "ωB97M-V": -281.6, "PW6B95-D3(BJ)": -273.9, "PBE0-D3(BJ)": -268.5, "r²SCAN-D4": -250.8}, {"member": "RuF5 + AlI3 → RuF4I + AlFI2 (RuF5 as a quartet) (RuF4I as a quartet)", "note": "Its own record has doubts.", "ωB97M-V": -148.7, "PW6B95-D3(BJ)": -154.8, "PBE0-D3(BJ)": -142.8, "r²SCAN-D4": -141.5}, {"member": "RuF5 + BCl3 → RuClF4 + BCl2F (RuF5 as a quartet) (RuClF4 as a quartet)", "ωB97M-V": -121.1, "PW6B95-D3(BJ)": -127.8, "PBE0-D3(BJ)": -121.4, "r²SCAN-D4": -118.4}, {"member": "RuF5 + BH3 → RuHF4 + BH2F (RuF5 as a quartet) (RuHF4 as a quartet)", "ωB97M-V": -243.4, "PW6B95-D3(BJ)": -239.3, "PBE0-D3(BJ)": -234.8, "r²SCAN-D4": -211.9}, {"member": "RuF5 + CH3CH(CH3)OH → Ru(CH3CH(CH3)O)F4 + HF (RuF5 as a quartet) (Ru(CH3CH(CH3)O)F4 as a quartet)", "note": "Its own record has doubts.", "ωB97M-V": -77.5, "PW6B95-D3(BJ)": -83.2, "PBE0-D3(BJ)": -80.0, "r²SCAN-D4": -74.6}, {"member": "RuF5 + CH3CH2OH → Ru(CH3CH2O)F4 + HF (RuF5 as a quartet) (Ru(CH3CH2O)F4 as a quartet)", "note": "Its own record has doubts.", "ωB97M-V": -75.4, "PW6B95-D3(BJ)": -80.7, "PBE0-D3(BJ)": -78.4, "r²SCAN-D4": -73.8}, {"member": "RuF5 + CH3OH → Ru(CH3O)F4 + HF (RuF5 as a quartet) (Ru(CH3O)F4 as a quartet)", "note": "Its own record has doubts.", "ωB97M-V": -71.2, "PW6B95-D3(BJ)": -75.5, "PBE0-D3(BJ)": -73.4, "r²SCAN-D4": -69.4}, {"member": "RuF5 + GeH4 → RuHF4 + GeH3F (RuF5 as a quartet) (RuHF4 as a quartet)", "note": "Its own record has doubts.", "ωB97M-V": -147.9, "PW6B95-D3(BJ)": -140.7, "PBE0-D3(BJ)": -135.4, "r²SCAN-D4": -114.0}, {"member": "RuF5 + H2O2 → Ru(OOH)F4 + HF (RuF5 as a quartet) (Ru(OOH)F4 as a quartet)", "note": "Its own record has doubts.", "ωB97M-V": -57.1, "PW6B95-D3(BJ)": -63.9, "PBE0-D3(BJ)": -65.6, "r²SCAN-D4": -69.3}, {"member": "RuF5 + HBr → RuBrF4 + HF (RuF5 as a quartet) (RuBrF4 as a quartet)", "note": "Its own record has doubts.", "ωB97M-V": -81.8, "PW6B95-D3(BJ)": -92.3, "PBE0-D3(BJ)": -89.7, "r²SCAN-D4": -76.8}, {"member": "RuF5 + HCOOH → Ru(HCOO)F4 + HF (RuF5 as a quartet) (Ru(HCOO)F4 as a quartet)", "note": "Its own record has doubts.", "ωB97M-V": -87.3, "PW6B95-D3(BJ)": -86.1, "PBE0-D3(BJ)": -84.5, "r²SCAN-D4": -88.4}, {"member": "RuF5 + HCl → RuClF4 + HF (RuF5 as a quartet) (RuClF4 as a quartet)", "note": "Its own record has doubts.", "ωB97M-V": -58.0, "PW6B95-D3(BJ)": -66.2, "PBE0-D3(BJ)": -65.3, "r²SCAN-D4": -55.0}, {"member": "RuF5 + HI → RuF4I + HF (RuF5 as a quartet) (RuF4I as a quartet)", "note": "Its own record has doubts.", "ωB97M-V": -111.9, "PW6B95-D3(BJ)": -124.4, "PBE0-D3(BJ)": -119.7, "r²SCAN-D4": -103.5}, {"member": "RuF5 + HN(CH3)2 → Ru(N(CH3)2)F4 + HF (RuF5 as a quartet)", "note": "Its own record has doubts.", "ωB97M-V": -154.0, "PW6B95-D3(BJ)": -157.1, "PBE0-D3(BJ)": -147.5, "r²SCAN-D4": -120.9}, {"member": "RuF5 + N2H4 → Ru(NH2NH)F4 + HF (RuF5 as a quartet)", "note": "Its own record has doubts.", "ωB97M-V": -196.3, "PW6B95-D3(BJ)": -195.3, "PBE0-D3(BJ)": -185.1, "r²SCAN-D4": -150.5}, {"member": "RuF5 + Si2Cl6 → Ru(SiCl3)F4 + SiCl3F (RuF5 as a quartet) (Ru(SiCl3)F4 as a quartet)", "note": "Its own record has doubts.", "ωB97M-V": -309.8, "PW6B95-D3(BJ)": -292.7, "PBE0-D3(BJ)": -274.3, "r²SCAN-D4": -262.6}, {"member": "RuF5 + Si2H6 → Ru(SiH3)F4 + SiH3F (RuF5 as a quartet) (Ru(SiH3)F4 as a quartet)", "note": "Its own record has doubts.", "ωB97M-V": -317.6, "PW6B95-D3(BJ)": -299.5, "PBE0-D3(BJ)": -281.3, "r²SCAN-D4": -258.4}, {"member": "RuF5 + Si2H6 → RuHF4 + SiH3SiH2F (RuF5 as a quartet) (RuHF4 as a quartet)", "note": "Its own record has doubts.", "ωB97M-V": -211.0, "PW6B95-D3(BJ)": -202.2, "PBE0-D3(BJ)": -196.3, "r²SCAN-D4": -176.9}, {"member": "RuF5 + SiCl4 → RuClF4 + SiCl3F (RuF5 as a quartet) (RuClF4 as a quartet)", "note": "Its own record has doubts.", "ωB97M-V": -111.4, "PW6B95-D3(BJ)": -117.5, "PBE0-D3(BJ)": -110.5, "r²SCAN-D4": -111.2}, {"member": "RuF5 + SiH(CH3)3 → RuHF4 + SiF(CH3)3 (RuF5 as a quartet) (RuHF4 as a quartet)", "note": "Its own record has doubts.", "ωB97M-V": -249.7, "PW6B95-D3(BJ)": -239.7, "PBE0-D3(BJ)": -234.4, "r²SCAN-D4": -217.1}, {"member": "RuF5 + SiH2Cl2 → Ru(SiHCl2)F4 + HF (RuF5 as a quartet) (Ru(SiHCl2)F4 as a quartet)", "note": "Its own record has doubts.", "ωB97M-V": -177.6, "PW6B95-D3(BJ)": -168.5, "PBE0-D3(BJ)": -164.4, "r²SCAN-D4": -128.8}, {"member": "RuF5 + SiH2Cl2 → RuClF4 + SiH2ClF (RuF5 as a quartet) (RuClF4 as a quartet)", "note": "Its own record has doubts.", "ωB97M-V": -104.1, "PW6B95-D3(BJ)": -110.6, "PBE0-D3(BJ)": -103.4, "r²SCAN-D4": -102.3}, {"member": "RuF5 + SiH2Cl2 → RuHF4 + SiHCl2F (RuF5 as a quartet) (RuHF4 as a quartet)", "note": "Its own record has doubts.", "ωB97M-V": -238.9, "PW6B95-D3(BJ)": -228.9, "PBE0-D3(BJ)": -223.7, "r²SCAN-D4": -207.4}, {"member": "RuF5 + SiH2I2 → RuF4I + SiH2FI (RuF5 as a quartet) (RuF4I as a quartet)", "ωB97M-V": -169.8, "PW6B95-D3(BJ)": -176.6, "PBE0-D3(BJ)": -162.8, "r²SCAN-D4": -161.3}, {"member": "RuF5 + SiH3N(CH3)2 → Ru(N(CH3)2)F4 + SiH3F (RuF5 as a quartet)", "note": "Its own record has doubts.", "ωB97M-V": -231.8, "PW6B95-D3(BJ)": -236.1, "PBE0-D3(BJ)": -220.1, "r²SCAN-D4": -202.0}, {"member": "RuF5 + SiH4 → Ru(SiH3)F4 + HF (RuF5 as a quartet) (Ru(SiH3)F4 as a quartet)", "note": "Its own record has doubts.", "ωB97M-V": -186.6, "PW6B95-D3(BJ)": -175.6, "PBE0-D3(BJ)": -172.9, "r²SCAN-D4": -134.0}, {"member": "RuF5 + SiHCl3 → Ru(SiCl3)F4 + HF (RuF5 as a quartet) (Ru(SiCl3)F4 as a quartet)", "note": "Its own record has doubts.", "ωB97M-V": -161.3, "PW6B95-D3(BJ)": -154.3, "PBE0-D3(BJ)": -150.1, "r²SCAN-D4": -117.1}, {"member": "RuF5 + TiCl4 → RuClF4 + TiCl3F (RuF5 as a quartet) (RuClF4 as a quartet)", "note": "Its own record has doubts.", "ωB97M-V": -87.1, "PW6B95-D3(BJ)": -87.6, "PBE0-D3(BJ)": -85.8, "r²SCAN-D4": -82.8}, {"member": "RuF5 + Zn(C2H5)2 → Ru(C2H5)F4 + Zn(C2H5)F (RuF5 as a quartet) (Ru(C2H5)F4 as a quartet)", "note": "Its own record has doubts.", "ωB97M-V": -248.1, "PW6B95-D3(BJ)": -245.9, "PBE0-D3(BJ)": -237.6, "r²SCAN-D4": -221.3}], "agreement": {"margin": 4.0, "all methods": {"on_each_member's_sign": {"agree": 37, "disagree": 0}, "on_each_pair's_order": {"agree": 614, "disagree": 20, "too_close_to_tell": 32}}, "PW6B95-D3(BJ) against ωB97M-V": {"on_each_member's_sign": {"agree": 37, "disagree": 0}, "on_each_pair's_order": {"agree": 636, "disagree": 5, "too_close_to_tell": 25}, "mean_difference": 0.216, "mean_absolute_difference_as_percent_of_the_mean_size": 3.9, "mean_absolute_difference_in_changes_between_members_as_percent_of_their_mean_size": 9.1}, "PBE0-D3(BJ) against ωB97M-V": {"on_each_member's_sign": {"agree": 37, "disagree": 0}, "on_each_pair's_order": {"agree": 639, "disagree": 3, "too_close_to_tell": 24}, "mean_difference": 7.26, "mean_absolute_difference_as_percent_of_the_mean_size": 5.5, "mean_absolute_difference_in_changes_between_members_as_percent_of_their_mean_size": 11.2}, "r²SCAN-D4 against ωB97M-V": {"on_each_member's_sign": {"agree": 37, "disagree": 0}, "on_each_pair's_order": {"agree": 627, "disagree": 13, "too_close_to_tell": 26}, "mean_difference": 22.0, "mean_absolute_difference_as_percent_of_the_mean_size": 13.1, "mean_absolute_difference_in_changes_between_members_as_percent_of_their_mean_size": 22.2}}}, {"quantity": "the enthalpy of the fastest path's highest saddle over the free reactants at 298 K, in kJ/mol", "methods_and_checks": ["Single points in def2-TZVPD in PySCF, on ωB97X-D3(BJ) structures (or in a few cases ωB97X-V's) that the learned potential OrbMol-v2 proposed, with harmonic thermal terms. Each is one reaction of free molecules in the gas, which was listed by rule, and the pair may react faster in another way. Against measurements on small molecules, ωB97M-V missed three of our five marks. Its reaction enthalpies are off by 7 kJ/mol on average (8%) in 27 cases with no transition metal, which passed, and by 20 (24%) in 14 with one, which missed. Its 16 rates of abstraction are off threefold on average, which passed. Its 12 other rates are off twentyfold, and their changes between like cases by 106%, which missed. The worst are its only two of transition metals: Ti(NMe2)4 with NH3 is ten million times too slow, for no known reason, and Fe(CO)4 with H2, which changes spin, 20,000 times too fast. Its 20 activation energies are off by 7 kJ/mol (42%), which missed. In that order CCSD(T), which lacks that Ti case, is off by 6%, 16%, elevenfold, eightfold and 21%. Four more cases have no calculated rate. Nearly all the rates are of silanes and germanes, and none is of Mo, W, Ru, Rh or Ir, nor of an exchange between centres, a silylation, an addition to an oxo or a transfer of O."], "members": [{"member": "RuF5 + (CH3)2NNH2 → Ru(CH3N(CH3)NH)F4 + HF (RuF5 as a quartet)", "note": "Its own record has doubts.", "ωB97M-V": -154.1, "PW6B95-D3(BJ)": -150.0, "PBE0-D3(BJ)": -142.4, "r²SCAN-D4": -142.5}, {"member": "RuF5 + (CH3)3CNH2 → Ru((CH3)3CNH)F4 + HF (RuF5 as a quartet)", "note": "Its own record has doubts.", "ωB97M-V": -98.8, "PW6B95-D3(BJ)": -98.6, "PBE0-D3(BJ)": -99.1, "r²SCAN-D4": -102.8}, {"member": "RuF5 + AlH3 → RuHF4 + AlH2F (RuF5 as a quartet) (RuHF4 as a quartet)", "note": "Its own record has doubts.", "ωB97M-V": -33.1, "PW6B95-D3(BJ)": -43.0, "PBE0-D3(BJ)": -38.7, "r²SCAN-D4": -50.6}, {"member": "RuF5 + CH3CH(CH3)OH → Ru(CH3CH(CH3)O)F4 + HF (RuF5 as a quartet) (Ru(CH3CH(CH3)O)F4 as a quartet)", "note": "Its own record has doubts.", "ωB97M-V": -95.2, "PW6B95-D3(BJ)": -92.1, "PBE0-D3(BJ)": -94.8, "r²SCAN-D4": -107.2}, {"member": "RuF5 + CH3CH2OH → Ru(CH3CH2O)F4 + HF (RuF5 as a quartet) (Ru(CH3CH2O)F4 as a quartet)", "note": "Its own record has doubts.", "ωB97M-V": -92.5, "PW6B95-D3(BJ)": -89.5, "PBE0-D3(BJ)": -92.0, "r²SCAN-D4": -104.9}, {"member": "RuF5 + CH3OH → Ru(CH3O)F4 + HF (RuF5 as a quartet) (Ru(CH3O)F4 as a quartet)", "note": "Its own record has doubts.", "ωB97M-V": -90.1, "PW6B95-D3(BJ)": -86.4, "PBE0-D3(BJ)": -89.8, "r²SCAN-D4": -102.6}, {"member": "RuF5 + GeH4 → RuHF4 + GeH3F (RuF5 as a quartet) (RuHF4 as a quartet)", "note": "Its own record has doubts.", "ωB97M-V": -43.5, "PW6B95-D3(BJ)": -42.5, "PBE0-D3(BJ)": -38.9, "r²SCAN-D4": -40.0}, {"member": "RuF5 + H2O2 → Ru(OOH)F4 + HF (RuF5 as a quartet) (Ru(OOH)F4 as a quartet)", "note": "Its own record has doubts.", "ωB97M-V": -39.2, "PW6B95-D3(BJ)": -25.6, "PBE0-D3(BJ)": -15.0, "r²SCAN-D4": 25.5}, {"member": "RuF5 + HBr → RuBrF4 + HF (RuF5 as a quartet) (RuBrF4 as a quartet)", "note": "Its own record has doubts.", "ωB97M-V": -55.9, "PW6B95-D3(BJ)": -57.2, "PBE0-D3(BJ)": -63.3, "r²SCAN-D4": -72.8}, {"member": "RuF5 + HCOOH → Ru(HCOO)F4 + HF (RuF5 as a quartet) (Ru(HCOO)F4 as a quartet)", "note": "Its own record has doubts.", "ωB97M-V": -57.9, "PW6B95-D3(BJ)": -55.1, "PBE0-D3(BJ)": -51.2, "r²SCAN-D4": -66.1}, {"member": "RuF5 + HCl → RuClF4 + HF (RuF5 as a quartet) (RuClF4 as a quartet)", "note": "Its own record has doubts.", "ωB97M-V": -54.1, "PW6B95-D3(BJ)": -53.0, "PBE0-D3(BJ)": -59.9, "r²SCAN-D4": -70.5}, {"member": "RuF5 + HI → RuF4I + HF (RuF5 as a quartet) (RuF4I as a quartet)", "note": "Its own record has doubts.", "ωB97M-V": -51.2, "PW6B95-D3(BJ)": -56.7, "PBE0-D3(BJ)": -61.8, "r²SCAN-D4": -70.3}, {"member": "RuF5 + HN(CH3)2 → Ru(N(CH3)2)F4 + HF (RuF5 as a quartet)", "note": "Its own record has doubts.", "ωB97M-V": -106.3, "PW6B95-D3(BJ)": -105.2, "PBE0-D3(BJ)": -108.2, "r²SCAN-D4": -115.2}, {"member": "RuF5 + N2H4 → Ru(NH2NH)F4 + HF (RuF5 as a quartet)", "note": "Its own record has doubts.", "ωB97M-V": -119.3, "PW6B95-D3(BJ)": -107.4, "PBE0-D3(BJ)": -100.1, "r²SCAN-D4": -66.8}, {"member": "RuF5 + Si2H6 → RuHF4 + SiH3SiH2F (RuF5 as a quartet) (RuHF4 as a quartet)", "note": "Its own record has doubts.", "ωB97M-V": -61.0, "PW6B95-D3(BJ)": -60.9, "PBE0-D3(BJ)": -57.1, "r²SCAN-D4": -59.1}, {"member": "RuF5 + SiCl4 → RuClF4 + SiCl3F (RuF5 as a quartet) (RuClF4 as a quartet)", "note": "Its own record has doubts.", "ωB97M-V": -34.5, "PW6B95-D3(BJ)": -36.1, "PBE0-D3(BJ)": -29.9, "r²SCAN-D4": -39.5}, {"member": "RuF5 + SiH(CH3)3 → RuHF4 + SiF(CH3)3 (RuF5 as a quartet) (RuHF4 as a quartet)", "note": "Its own record has doubts.", "ωB97M-V": -101.8, "PW6B95-D3(BJ)": -99.5, "PBE0-D3(BJ)": -96.8, "r²SCAN-D4": -99.7}, {"member": "RuF5 + SiH2Cl2 → RuClF4 + SiH2ClF (RuF5 as a quartet) (RuClF4 as a quartet)", "note": "Its own record has doubts.", "ωB97M-V": -57.5, "PW6B95-D3(BJ)": -58.4, "PBE0-D3(BJ)": -53.0, "r²SCAN-D4": -61.2}, {"member": "RuF5 + SiH2Cl2 → RuHF4 + SiHCl2F (RuF5 as a quartet) (RuHF4 as a quartet)", "note": "Its own record has doubts.", "ωB97M-V": -50.7, "PW6B95-D3(BJ)": -53.6, "PBE0-D3(BJ)": -51.9, "r²SCAN-D4": -57.9}, {"member": "RuF5 + SiH3N(CH3)2 → Ru(N(CH3)2)F4 + SiH3F (RuF5 as a quartet)", "note": "Its own record has doubts.", "ωB97M-V": -168.2, "PW6B95-D3(BJ)": -165.4, "PBE0-D3(BJ)": -158.5, "r²SCAN-D4": -169.5}, {"member": "RuF5 + SiHCl3 → Ru(SiCl3)F4 + HF (RuF5 as a quartet) (Ru(SiCl3)F4 as a quartet)", "note": "Its own record has doubts.", "ωB97M-V": 71.8, "PW6B95-D3(BJ)": 66.1, "PBE0-D3(BJ)": 57.2, "r²SCAN-D4": 49.9}], "agreement": {"margin": 4.0, "all methods": {"on_each_member's_sign": {"agree": 20, "disagree": 1}, "on_each_pair's_order": {"agree": 165, "disagree": 20, "too_close_to_tell": 25}}, "PW6B95-D3(BJ) against ωB97M-V": {"on_each_member's_sign": {"agree": 21, "disagree": 0}, "on_each_pair's_order": {"agree": 184, "disagree": 2, "too_close_to_tell": 24}, "mean_difference": 1.1, "mean_absolute_difference_as_percent_of_the_mean_size": 4.8, "mean_absolute_difference_in_changes_between_members_as_percent_of_their_mean_size": 10.6}, "PBE0-D3(BJ) against ωB97M-V": {"on_each_member's_sign": {"agree": 21, "disagree": 0}, "on_each_pair's_order": {"agree": 179, "disagree": 7, "too_close_to_tell": 24}, "mean_difference": 2.28, "mean_absolute_difference_as_percent_of_the_mean_size": 8.7, "mean_absolute_difference_in_changes_between_members_as_percent_of_their_mean_size": 19.2}, "r²SCAN-D4 against ωB97M-V": {"on_each_member's_sign": {"agree": 20, "disagree": 1}, "on_each_pair's_order": {"agree": 167, "disagree": 17, "too_close_to_tell": 26}, "mean_difference": -1.46, "mean_absolute_difference_as_percent_of_the_mean_size": 18.5, "mean_absolute_difference_in_changes_between_members_as_percent_of_their_mean_size": 38.5}}}]}